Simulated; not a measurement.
{"series": "Ordered monolayers: R = 11-hydroxyundecyl; bare rutile SnO₂(110); 2.33 molecules per nm²", "what_changes": "the head", "about": "These values are gathered from the members' own records, and the series may have further members that aren't given here. A pair of members is compared in the methods that have both. The methods disagree on it if two put it in opposite orders, each by more than any stated margin, and it's otherwise too close to tell if one is within that margin. Signs are counted likewise. A percentage is null where the mean size is within the margin. Agreement between methods doesn't show that they're right.", "quantities": [{"quantity": "the energy of the equation, per molecule, in eV", "methods_and_checks": ["Plane-wave PAW DFT in VASP 6.6.1, at 0 K with no vibrations. rev-vdW-DF2 relaxed the structures, and r²SCAN+rVV10, optB88-vdW and BEEF-vdW are single points on those. These calculations missed our marks against measured monolayers, as their changes of work function are off by 69 to 87%, mostly too negative, and their energies are unchecked. A second, harder search of 55 random layers found a packing over 0.1 eV lower for 3 of them, by up to 0.3 eV (16%). It moved their changes of work function, which depend strongly on the packing, by about 0.14 eV (12%) on average, and by up to 1.6 eV."], "members": [{"member": "R–COOH → RCOO* + H*", "rev-vdW-DF2": -3.37, "r²SCAN+rVV10": -3.79, "optB88-vdW": -3.84, "BEEF-vdW": -2.99}, {"member": "R–PO(OH)₂ → RPO₃H* + H*", "note": "Protons moved as it relaxed. In each cell the molecules have given 2 to the face, where by the equation they give 1. The values are of the relaxed structure.", "rev-vdW-DF2": -4.56, "r²SCAN+rVV10": -5.15, "optB88-vdW": -5.04, "BEEF-vdW": -3.85}, {"member": "R–SH → RS* + H*", "rev-vdW-DF2": -2.83, "r²SCAN+rVV10": -3.12, "optB88-vdW": -3.26, "BEEF-vdW": -2.26}], "agreement": {"margin": 0.1, "all methods": {"on_each_member's_sign": {"agree": 3, "disagree": 0}, "on_each_pair's_order": {"agree": 3, "disagree": 0}}, "r²SCAN+rVV10 against rev-vdW-DF2": {"on_each_member's_sign": {"agree": 3, "disagree": 0}, "on_each_pair's_order": {"agree": 3, "disagree": 0}, "mean_difference": -0.433, "mean_absolute_difference_as_percent_of_the_mean_size": 12.1, "mean_absolute_difference_in_changes_between_members_as_percent_of_their_mean_size": 17.3}, "optB88-vdW against rev-vdW-DF2": {"on_each_member's_sign": {"agree": 3, "disagree": 0}, "on_each_pair's_order": {"agree": 3, "disagree": 0}, "mean_difference": -0.46, "mean_absolute_difference_as_percent_of_the_mean_size": 12.8, "mean_absolute_difference_in_changes_between_members_as_percent_of_their_mean_size": 2.9}, "BEEF-vdW against rev-vdW-DF2": {"on_each_member's_sign": {"agree": 3, "disagree": 0}, "on_each_pair's_order": {"agree": 3, "disagree": 0}, "mean_difference": 0.553, "mean_absolute_difference_as_percent_of_the_mean_size": 15.4, "mean_absolute_difference_in_changes_between_members_as_percent_of_their_mean_size": 19.1}}}, {"quantity": "the change of work function, in eV", "methods_and_checks": ["Plane-wave PAW DFT in VASP 6.6.1, at 0 K with no vibrations. rev-vdW-DF2 relaxed the structures, and r²SCAN+rVV10, optB88-vdW and BEEF-vdW are single points on those. These calculations missed our marks against measured monolayers, as their changes of work function are off by 69 to 87%, mostly too negative, and their energies are unchecked. A second, harder search of 55 random layers found a packing over 0.1 eV lower for 3 of them, by up to 0.3 eV (16%). It moved their changes of work function, which depend strongly on the packing, by about 0.14 eV (12%) on average, and by up to 1.6 eV."], "members": [{"member": "R–COOH → RCOO* + H*", "rev-vdW-DF2": -1.79, "r²SCAN+rVV10": -1.86, "optB88-vdW": -1.78, "BEEF-vdW": -1.72}, {"member": "R–PO(OH)₂ → RPO₃H* + H*", "note": "Protons moved as it relaxed. In each cell the molecules have given 2 to the face, where by the equation they give 1. The values are of the relaxed structure.", "rev-vdW-DF2": -1.24, "r²SCAN+rVV10": -1.27, "optB88-vdW": -1.24, "BEEF-vdW": -1.15}, {"member": "R–SH → RS* + H*", "rev-vdW-DF2": -0.28, "r²SCAN+rVV10": -0.28, "optB88-vdW": -0.28, "BEEF-vdW": -0.23}], "agreement": {"margin": 0.3, "all methods": {"on_each_member's_sign": {"agree": 2, "disagree": 0, "too_close_to_tell": 1}, "on_each_pair's_order": {"agree": 3, "disagree": 0}}, "r²SCAN+rVV10 against rev-vdW-DF2": {"on_each_member's_sign": {"agree": 2, "disagree": 0, "too_close_to_tell": 1}, "on_each_pair's_order": {"agree": 3, "disagree": 0}, "mean_difference": -0.0333, "mean_absolute_difference_as_percent_of_the_mean_size": 3.0, "mean_absolute_difference_in_changes_between_members_as_percent_of_their_mean_size": 4.6}, "optB88-vdW against rev-vdW-DF2": {"on_each_member's_sign": {"agree": 2, "disagree": 0, "too_close_to_tell": 1}, "on_each_pair's_order": {"agree": 3, "disagree": 0}, "mean_difference": 0.00333, "mean_absolute_difference_as_percent_of_the_mean_size": 0.3, "mean_absolute_difference_in_changes_between_members_as_percent_of_their_mean_size": 0.7}, "BEEF-vdW against rev-vdW-DF2": {"on_each_member's_sign": {"agree": 2, "disagree": 0, "too_close_to_tell": 1}, "on_each_pair's_order": {"agree": 3, "disagree": 0}, "mean_difference": 0.07, "mean_absolute_difference_as_percent_of_the_mean_size": 6.3, "mean_absolute_difference_in_changes_between_members_as_percent_of_their_mean_size": 2.6}}}]}